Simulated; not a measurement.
{"property": "ideal tensile strength", "host": "ZrN", "host_structure": "rock-salt", "load": "tension along [1 1 1]", "hydrostatic_pressure_GPa": 4, "series": ["The ideal strength of rock-salt ZrN in tension along [1 1 1], by pressure"], "definition": "The crystal is stretched along [1 1 1], which is z, with its atoms and the other five stresses relaxed. The x axis is along [1 -1 0]. The pressure, which is negative in tension, is applied first and kept. Strains are from that state, and stresses are beyond it. The ideal strength is the first peak of the true stress against the engineering strain, along a path that keeps the cell's periodicity and the symmetry that the load leaves. It is an upper bound for a crystal with no defects, and real ones usually fail far below it.", "method": "r²SCAN, PBEsol and RPBE each relaxed the crystal and followed its own path, in VASP 6.6.1 (a patched build), in a cell of 2 atoms with 5,832 k-points and Methfessel–Paxton smearing of 0.2 eV. All values are from plane waves to 600 eV and the PAW datasets Zr_sv_GW and N_GW_new. Stresses were corrected for the basis's Pulay stress. An optimiser of ours relaxed whatever the load's symmetry leaves free, until what was left should change the stress by about 1% or 0.02 GPa, though a point, even the peak, can be some 6% high where the crystal is about to give way. The highest point was then nudged, within that symmetry, and relaxed again more tightly. A fall of under 2% or 0.12 GPa isn't counted as a peak. The peak is the highest calculated point, so its strain can be off by half a step, and its stress can be about 2% low. The runs had no spin, and at the highest stress a start from parallel moments found no lower state. r²SCAN's path was tested near its highest stress, and further back if it was unstable there. The test took the phonons by finite displacements (Phonopy), at the 16 wavevectors of a supercell of 32 atoms with 216 k-points, and long waves in every direction from the elastic constants under that stress. It misses instabilities at other wavevectors, and any that has healed by that strain. Wavevectors are in the conventional cell's reciprocal vectors. A long wave's stiffness isn't given where a phonon at Γ is imaginary. There is no spin–orbit coupling, zero-point motion or temperature.", "known_errors": "Values of this sort haven't been checked against measurements. In a sample of cases, a finer k-mesh with less smearing moved most peaks by under 1%, but several metals' by up to 7%. Where a curve pauses, the mesh can also decide whether that pause counts as the first peak, and so change the value severalfold. Single points in a second code, our DFT code, on the same structures gave most peak stresses within 2%, and all over 1 GPa within 6%. A metal's first slope is less certain than its peak. ", "peak_stress_GPa": {"r2SCAN": 99.8, "PBEsol": 98.5, "RPBE": 88.1}, "agreement": "The methods span 11.7 GPa, or 12% of their mean size.", "strain_at_the_peak_percent": {"r2SCAN": 42.5, "PBEsol": 42.5, "RPBE": 42.5}, "how_the_path_ends": {"r2SCAN, PBEsol and RPBE": "The stress passes through a smooth peak."}, "earlier_instability": "In r²SCAN the path becomes unstable at about 20.1% strain and 64.3 GPa, which is 64% of its highest stress, by a soft phonon at q = (0.5, 0.5, 0). Beyond that the crystal would leave this path. It may fail there, or turn into a less symmetric form that carries more, which wasn't followed.", "unstrained_crystal": {"space_group": "Fm-3m (225)", "conventional_cell_to_which_the_indices_refer": {"r2SCAN": {"a_ang": 4.564}, "PBEsol": {"a_ang": 4.531}, "RPBE": {"a_ang": 4.594}}, "structure_r2SCAN": {"cell_ang": [[-1.613, -0.932, 2.635], [1.613, -0.932, 2.635], [0.0, 1.863, 2.635]], "atoms_ang": ["Zr 0.000 0.000 0.000", "N 0.000 0.000 3.952"]}}, "path_r2SCAN": {"columns": ["strain_percent", "stress_GPa", "enthalpy_meV_per_atom", "volume_change_percent", "strain_along_x_percent", "strain_along_y_percent", "the_Zr–N_bond_that_stretches_most_ang"], "rows": ["0.0 | 0.01 | 0.0 | 0.0 | 0.0 | 0.0 | 2.282", "1.0 | 3.35 | 1.2 | 0.4 | -0.3 | -0.3 | 2.285", "2.5 | 8.41 | 7.7 | 1.0 | -0.7 | -0.7 | 2.29", "5.0 | 16.7 | 30.4 | 2.1 | -1.4 | -1.4 | 2.3", "7.5 | 25.0 | 67.8 | 3.2 | -2.0 | -2.0 | 2.311", "10.0 | 33.4 | 119.6 | 4.6 | -2.5 | -2.5 | 2.324", "12.5 | 41.4 | 185.1 | 5.9 | -3.0 | -3.0 | 2.338", "15.0 | 49.3 | 264.0 | 7.4 | -3.4 | -3.4 | 2.353", "17.5 | 56.9 | 355.7 | 9.1 | -3.7 | -3.7 | 2.37", "20.0 | 63.9 | 459.3 | 10.8 | -3.9 | -3.9 | 2.388", "22.5 | 70.5 | 574.1 | 12.6 | -4.1 | -4.1 | 2.407", "25.0 | 76.5 | 699.0 | 14.5 | -4.3 | -4.3 | 2.427", "27.5 | 81.9 | 833.4 | 16.5 | -4.4 | -4.4 | 2.448", "30.0 | 86.7 | 976.0 | 18.5 | -4.5 | -4.5 | 2.469", "32.5 | 90.9 | 1125.9 | 20.6 | -4.6 | -4.6 | 2.491", "35.0 | 94.5 | 1282.3 | 22.7 | -4.7 | -4.7 | 2.514", "37.5 | 97.3 | 1444.1 | 25.0 | -4.7 | -4.7 | 2.537", "40.0 | 98.8 | 1609.4 | 27.2 | -4.7 | -4.7 | 2.56", "42.5 | 99.8 | 1776.5 | 29.0 | -4.9 | -4.9 | 2.582", "45.0 | 99.3 | 1943.3 | 30.8 | -5.0 | -5.0 | 2.604", "47.5 | 97.4 | 2107.0 | 31.8 | -5.5 | -5.5 | 2.623"]}, "tests_of_stability_r2SCAN": {"columns": ["strain_percent", "lowest_phonon", "stiffness_of_the_softest_long_wave_GPa"], "rows": ["15.0 | 2.72 THz at q = (0, 0.5, -0.5) | 69.8", "20.0 | 0.90 THz at q = (0, 0.5, -0.5) | 17.7", "22.5 | 3.91i THz at q = (0.5, 0.5, 0) | -8.4", "25.0 | 5.85i THz at q = (0.5, 0.5, 0) | -34.1", "37.5 | 11.47i THz at q = (1, 0, 0) | –"]}, "path_PBEsol_strain_percent_and_stress_GPa": "0.0 0.0; 1.0 3.29; 2.5 8.26; 5.0 16.5; 7.5 24.8; 10.0 33.0; 12.5 41.1; 15.0 49.0; 17.5 56.6; 20.0 63.6; 22.5 70.2; 25.0 76.2; 27.5 81.5; 30.0 86.3; 32.5 90.5; 35.0 93.9; 37.5 96.3; 40.0 98.0; 42.5 98.5; 45.0 97.7; 47.5 95.5", "path_RPBE_strain_percent_and_stress_GPa": "0.0 0.0; 1.0 3.07; 2.5 7.67; 5.0 15.2; 7.5 22.8; 10.0 30.3; 12.5 37.6; 15.0 44.7; 17.5 51.4; 20.0 57.7; 22.5 63.6; 25.0 68.8; 27.5 73.5; 30.0 77.6; 32.5 81.2; 35.0 84.2; 37.5 86.3; 40.0 87.6; 42.5 88.1; 45.0 87.3; 47.5 85.6", "at_the_highest_stress_r2SCAN": {"space_group": "R-3m (166)", "stresses_xx_yy_zz_yz_xz_xy_GPa_tension_positive": [-0.01, -0.01, 99.8, 0.0, 0.0, 0.0], "bonds_in_the_cell_with_their_lengths_unstrained_and_here_ang": ["6 Zr–N: 2.28 to 2.58"], "structure": {"cell_ang": [[-1.535, -0.886, 3.755], [1.535, -0.886, 3.755], [0.0, 1.772, 3.755]], "atoms_ang": ["Zr 0.000 0.000 0.000", "N 0.000 0.000 5.632"]}}, "run_times": ["r²SCAN relaxation of the crystal, in VASP, 2 runs (2 atoms): 44 to 193 s each on 16 vCPUs (AMD EPYC).", "r²SCAN relaxations along the path, in VASP (2 atoms): 990 s on 16 vCPUs (Intel Xeon).", "r²SCAN single point at the peak, and a trial of moments, in VASP (2 atoms): 210 s on 16 vCPUs (AMD EPYC).", "r²SCAN phonons and stiffness of the unstrained crystal, in VASP (32 atoms): 1,596 s on 32 vCPUs (AMD EPYC).", "r²SCAN phonons and stiffness of the strained crystal, in VASP, 5 runs (32 atoms): 2,040 to 2,286 s each on 32 vCPUs (AMD EPYC, Intel Xeon).", "PBEsol relaxation of the crystal, in VASP (2 atoms): 25 s on 16 vCPUs (AMD EPYC).", "PBEsol relaxations along the path, in VASP (2 atoms): 560 s on 16 vCPUs (AMD EPYC).", "RPBE relaxation of the crystal, in VASP (2 atoms): 31 s on 16 vCPUs (AMD EPYC).", "RPBE relaxations along the path, in VASP (2 atoms): 642 s on 16 vCPUs (AMD EPYC)."]}